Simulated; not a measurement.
{"formula": "CsMnN2", "space_group": "Cmce", "property": "magnetic ordering temperature, exchange couplings and magnons", "method": {"name": "r²SCAN linear response, with a classical Monte Carlo", "program": "The DFT code and UppASD 6.0.2"}, "notes": ["The spins are turned slightly, with all the electrons free to relax, and the energy is mapped on E = −Σ J e·e over pairs of unit vectors, so a positive J favours parallel spins.", "The Curie–Weiss temperature is much rougher than an ordering temperature, and can have the wrong sign where couplings compete.", "A coupling's neighbours are the number of such pairs that an atom of its first site has, on average.", "An element's sites are numbered as they come in the structure.", "The remaining notes are on the crystal's structure and ground state.", "r²SCAN can give a metal moments that are too large, or that the real one lacks, and can choose the wrong order."], "caution": "Some of these results are doubtful; see the notes after them.", "values": {"neel_temperature_K": 215, "mean_field_temperature_K": 707, "curie_weiss_temperature_K": -199, "model_keeps_the_order": true, "magnon_bandwidth_meV": 476, "fastest_magnon_speed_km_per_s": 96, "mean_spins_with_what_they_induce_μB": {"Mn": 1.03}, "chief_couplings": [{"pair": "Mn–Mn", "distance_Å": 2.43, "neighbours": 1, "spins": "opposed", "J_meV": -83.2}, {"pair": "Mn–Mn", "distance_Å": 3.4, "neighbours": 2, "spins": "parallel", "J_meV": 30.3}, {"pair": "Mn–Mn", "distance_Å": 5.05, "neighbours": 4, "spins": "opposed", "J_meV": -9.5}, {"pair": "Mn–Mn", "distance_Å": 5.79, "neighbours": 2, "spins": "parallel", "J_meV": 1.5}, {"pair": "Mn–Mn", "distance_Å": 6.28, "neighbours": 2, "spins": "opposed", "J_meV": -2.6}, {"pair": "Mn–Mn", "distance_Å": 8.26, "neighbours": 2, "spins": "opposed", "J_meV": 3.7}, {"pair": "Mn–Mn", "distance_Å": 11.57, "neighbours": 2, "spins": "parallel", "J_meV": -4.2}, {"pair": "Mn–Mn", "distance_Å": 11.84, "neighbours": 2, "spins": "opposed", "J_meV": -2.8}, {"pair": "Mn–Mn", "distance_Å": 11.84, "neighbours": 4, "spins": "opposed", "J_meV": 0.2}]}, "structure": {"cell": {"a": 5.787, "b": 13.011, "c": 8.056}, "sites": [["Cs", "8f", 0, 0.1638, 0.062], ["Mn", "8f", 0, 0.0363, 0.639], ["N", "8e", 0.25, 0.4343, 0.25], ["N", "8f", 0, 0.0913, 0.436]], "relaxed_in": "r²SCAN", "starting_structure": "a guess, made by putting other elements into another crystal's structure, and relaxing or resizing it with learned potentials"}, "ground_state": {"method": "r²SCAN", "program": "dft", "energy_above_hull_meV_per_atom": 38, "magnetic_order": "antiferromagnetic"}, "notes_on_the_results": {"notes": ["In this calculation it is a metal. The moment on N1 (0.13 μB) counts as induced, and not as a spin. Induced moments are by Hirshfeld's partitioning.", "All of one atom's couplings add up to: Mn +183 meV. In such a sum each counts as positive where it favours this order. The model fades them out between 12 and 24 Å, and each sum is of the faded ones, though the chief couplings are given whole. In the model, parallel spins lie 117 meV per spin above this order, with the structure held.", "This order isn't quite stable in the model, but cooling it in UppASD finds nothing that is lower by a thousandth of its energy.", "In one direction its order has next to no stiffness, since its layers or chains are hardly coupled or since couplings cancel, and a lone layer or chain of such spins never quite orders. So the Monte Carlo's figure is only an estimate: the temperature at which the order spreads across the finite sample that was simulated, or across one of its layers. Whether and where the real crystal orders would depend on its anisotropy and on quantum fluctuations, which are left out.", "The magnons are from linear spin-wave theory without anisotropy. The long waves' speed in the slowest direction couldn't be settled. The higher magnons would be broadened by the electrons' spin flips. The model holds these small moments at a fixed size, so its magnons may be far off.", "The response is on a k-mesh of 300 points, with a smearing of 0.1 eV.", "Moments this small change their size as they turn, which the model leaves out, so the temperatures may be wrong by a factor of two or more.", "A metal's distant couplings converge slowly. In our test on 142 metals of up to 16 atoms, by the force theorem, a k-mesh 1.5 times as fine, with the couplings faded out by 36 Å, changed the mean-field temperature by a median 1%. It changed those stiffnesses and magnon speeds that we would give as values by a median 3%, and one in ten by over 14%, and it reversed the order's stability against small turns in 9 of the metals.", "The remaining notes are on the crystal's structure and ground state.", "Without a U, r²SCAN may turn an insulating nitride with moments into a metal: in our tests HSE06 opened a gap of over 0.3 eV in 12 of 40 such metals."]}, "run_times": {"this_property": ["r²SCAN single point (16 atoms, 48 k-points, spin-polarised, light settings): 25 s on 4 vCPUs (Intel Xeon).", "r²SCAN single point with exchange couplings (16 atoms, 300 k-points, spin-polarised): 8.2 min on 16 vCPUs (Intel Xeon).", "UppASD, classical Heisenberg Monte Carlo temperature scan with the model's ground state and spin waves (4 spins and 1,536 couplings per cell, supercells of some thousands of spins): 12 min on 2 vCPUs (AMD EPYC).", "Together these used 2.6 vCPU-hours."]}}